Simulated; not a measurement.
{"formula": "Fr2US3", "space_group": "C2/m", "property": "a calculation that gave no result", "of": {"calculation": "the phonons' Boltzmann equation", "settings": {"functional": "r2SCAN", "temperature": 300, "grain": 100}}, "method": {"name": "the phonons' Boltzmann equation, for the crystal as relaxed in r²SCAN+rVV10", "program": "dft"}, "notes": ["The remaining notes are on the crystal's structure and ground state.", "Nearly all the compounds of Fr from which the hull is built are copies of like elements' compounds, so a missing competing phase is likelier than usual.", "A partly filled 5f shell has several states in r²SCAN, and a calculation can end in one that is up to 0.1 eV per atom above the lowest, with another gap and another ranking of the magnetic orders.", "The ground state's moments on uranium are the spins alone, without the orbital moments that spin–orbit coupling brings. The real moments on uranium, and their order, may be quite different, or they may vanish.", "r²SCAN+rVV10 can choose the wrong magnetic order, or give one to a crystal that really has none."], "caution": "The crystal's structure or ground state is in some doubt; see the notes after the results.", "structure": {"cell": {"a": 7.574, "b": 12.998, "c": 8.617, "beta": 107.17}, "sites": [["Fr", "2a", 0, 0, 0], ["Fr", "2d", 0, 0.5, 0.5], ["Fr", "4g", 0, 0.3514, 0], ["U", "4h", 0, 0.168, 0.5], ["S", "4i", 0.1587, 0, 0.6813], ["S", "8j", 0.236, 0.2035, 0.3092]], "relaxed_in": "r²SCAN+rVV10", "starting_structure": "a guess, made by putting other elements into another crystal's structure, with its cell estimated from like compounds, by learned potentials and a fit to DFT's volumes"}, "ground_state": {"method": "r²SCAN+rVV10", "program": "dft", "energy_above_hull_meV_per_atom": 0, "magnetic_order": "ferromagnetic", "kind_of_order_is_decided_in_this_method": false}, "notes_on_the_results": {"notes": ["The conductivity isn't settled, since in 1 of the first 2 pairs of displaced supercells the electrons settled with other magnetic moments than the crystal's at rest.", "The remaining notes are on the crystal's structure and ground state.", "The magnetic order is undecided, since the states that were compared may fill their orbitals differently.", "r²SCAN puts the filled 5f levels of uranium too high and the empty ones too low, so the real gap may be much wider than r²SCAN's. Spin–orbit coupling, which is left out, splits the 5f bands of uranium, and may change the band gap markedly."]}, "run_times": {"this_calculation": ["Drawing of randomly displaced supercells: 1 s on 4 vCPUs (Intel Xeon).", "r²SCAN+rVV10 single point, with its SCF unconverged, 2 runs (60 atoms, 6 k-points, spin-polarised): 31 to 40 min each on 16 vCPUs (Intel Xeon).", "r²SCAN+rVV10 single point, 2 runs (60 atoms, 6 k-points, spin-polarised): 76 min to 1.9 h each on 32 vCPUs (Intel Xeon).", "r²SCAN+rVV10 single point, 2 runs (36 atoms, 6 k-points, spin-polarised): 34 to 37 min each on 16 vCPUs (Intel Xeon).", "Together these used 139 vCPU-hours."]}}